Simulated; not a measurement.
{"material": "Fm-3m TmN(100) on P4₂/mmc PtS(101)", "family": "junctions of semiconductors and insulators", "design": {"substrate": "PtS", "film": "TmN", "fit": 1}, "method": "One abrupt interface between two stoichiometric slabs in vacuum, at 0 K, with the film strained to the substrate. Indices are on the axes of each space group's standard setting. Each crystal was relaxed beforehand in r²SCAN+rVV10 in VASP. The learned potential PET-MAD ranked its faces and endings, and with D3 chose the arrangement, and but for magnetic metals and some other magnets set the film's thinning and inner displacements and each slab's far face, which DFT holds as they are. r²SCAN+rVV10 in our DFT code (PAW, 480 eV, dipole correction) relaxed up to 6 Å on each side of the interface, and the same atoms of each slab alone, for up to three pairs of endings. The values are those of the pair with the highest work of separation less the cost of its two cuts, which is the potential's less what the bare slabs gain in DFT. Band edges are those of the unstrained bulk crystals in HSE06, plus any spin–orbit shift from r²SCAN in VASP, lined up by the atoms' potentials in each slab's middle, and followed to the interface along any field there.", "check_against_measurements": {"summary": "The valence offsets were compared with published measurements on 103 pairs, whatever face was measured, and the conduction offsets on 40, many of them derived from measured gaps. They were 0.91 and 0.93 eV off (root mean square). Half of the valence offsets were within 0.38 eV, but 19 missed by over 1 eV, and the worst by 3.9 eV. Sorted afterwards, those with a face that is said to be made neutral by a partly filled plane, or with a warning of a field, did no better than predicting no change, and those with a gap of over 6 eV were about 1.2 eV off. The work and the dipole are unchecked. About a fifth of the library was added after this comparison: most of its magnets, ordered alloys and semimetals, every crystal of over 24 atoms, and those with Pr, Nd or a noble gas.", "properties": {"valence offset": {"bar": "missed, with a mean error in a change of 0.92 eV, against a bar of 0.35 and 1.76 for predicting no change", "least_change_taken_as_resolved": "0.95 eV"}, "conduction offset": {"bar": "missed, with a mean error in a change of 0.70 eV, against a bar of 0.35 and 1.42 for predicting no change", "least_change_taken_as_resolved": "0.95 eV"}}}, "known_limit": "Where our DFT code holds a lanthanide's 4f shell in the core, it uses pslibrary's PAW files with an added f projector. That projector was set by agreement with VASP, so a repeat in VASP isn't wholly independent.", "warnings": ["The 4f electrons of Tm are held in the core, as for a trivalent atom, by pslibrary's PAW files with an added f projector that was set by agreement with VASP.", "Nothing tests how far the two crystals would react in time, or whether this interface could be grown. Other faces, endings or oxygen contents can give very different values."], "substrate": {"formula": "PtS", "space_group": "P4_2/mmc", "lattice_lengths_A": [3.476, 3.476, 6.121], "face": "(101)", "cells_in_the_ending": 1, "outer_planes_before_relaxing": "S, Pt₂ at 0.8 Å, S at 1.5 Å", "on_the_relaxed_bare_face": "each element's outermost atom lies at a depth of 0.0 Å for S and 0.8 Å for Pt", "hse06_gap_eV": 1.57, "r2scan_rvv10_gap_without_spin_orbit_coupling_eV": 0.8, "spin_orbit_coupling_included": true, "bare_ionisation_energy_eV": 6.04, "bare_electron_affinity_eV": 4.48}, "film": {"formula": "TmN", "space_group": "Fm-3m", "lattice_lengths_A": [4.776, 4.776, 4.776], "face": "(100)", "cells_in_the_ending": 1, "outer_planes_before_relaxing": "TmN, TmN at 2.4 Å", "on_the_relaxed_bare_face": "each element's outermost atom lies at a depth of 0.0 Å for Tm and 0.0 Å for N", "note": "The lattice lengths are the unstrained crystal's, and the bare levels the strained film's.", "hse06_gap_eV": 0.94, "r2scan_rvv10_gap_without_spin_orbit_coupling_eV": 0.48, "spin_orbit_coupling_included": true, "bare_ionisation_energy_eV": 4.46, "bare_electron_affinity_eV": 3.52}, "fit": "2 cells of TmN(100) on 1 of PtS(101), with [011] along [010], in 24.5 Å² and 72 atoms; the film is strained by +4.2% and +2.9% in the plane and −1.2% along its normal", "values": {"valence_offset_eV": 0.29, "conduction_offset_eV": -0.34, "work_of_separation_J_per_m2": 1.55, "shortest_distance_across_A": 2.28, "interface_dipole_eV": -1.3, "alignment": "straddling (type I), with the lower conduction edge in TmN and the higher valence edge in TmN"}, "standard_errors": {}, "definitions": {"valence_offset_eV": "The film's valence edge less the substrate's.", "conduction_offset_eV": "The film's conduction edge less the substrate's.", "work_of_separation_J_per_m2": "The energy to part the interface into two relaxed slabs, with the film still strained.", "shortest_distance_across_A": "The shortest distance between an atom of the substrate and one of the film.", "interface_dipole_eV": "How far joining raises the film's levels against the substrate's, from where a common vacuum level puts them."}, "search": ["the learned potential PET-MAD, with D3's dispersion, relaxed 32 placings, and has a work of separation of 1.80 J/m² for this one", "PtS ends, before relaxing and in one cell of its face, in S, Pt₂ at 0.8 Å, S at 1.5 Å", "TmN ends, before relaxing and in one cell of its face, in TmN, TmN at 2.4 Å", "the potential has no spin, and was given Y in place of Tm"], "other_endings": [], "bonding": "shortest distance across 2.28 Å (N–Pt, the film's atom first); contacts within 1.17 times their covalent radii and 0.7 Å of both atoms' shortest: N–Pt 4.1 per nm² at 2.28 Å, Tm–S 8.2 per nm² at 2.71–2.72 Å, Tm–Pt 8.2 per nm² at 3.19–3.38 Å", "structure": {"cell_A": [[3.476, 0.0, 0.0], [0.0, 7.04, 0.0], [0.0, 0.0, 60.48]], "symbols": "S Pt Pt S S Pt Pt S S Pt Pt S S Pt Pt S S Pt Pt S S Pt Pt S S Pt Pt S S Pt Pt S Tm N Tm N Tm N Tm N Tm N Tm N Tm N Tm N Tm N Tm N Tm N Tm N Tm N Tm N Tm N Tm N Tm N Tm N Tm N Tm N", "substrate_atoms": 32, "positions_from_the_learned_potential_A": [[3.48, 3.45, 7.34], [1.74, 2.14, 8.13], [0.0, 5.55, 8.14], [0.0, 0.76, 8.79], [0.0, 5.12, 10.35], [1.74, 3.78, 11.06], [0.0, 0.27, 11.07], [0.0, 2.45, 11.82], [0.0, 6.83, 13.33], [1.74, 5.5, 14.09], [0.0, 1.98, 14.09], [0.0, 4.16, 14.84], [0.0, 1.5, 16.35], [1.74, 0.17, 17.11], [0.0, 3.69, 17.11], [0.0, 5.88, 17.86], [0.0, 3.22, 19.38], [1.74, 1.89, 20.13], [0.0, 5.41, 20.13], [0.0, 0.56, 20.89], [0.0, 4.94, 22.4], [1.74, 3.61, 23.15], [0.0, 0.09, 23.15], [0.0, 2.28, 23.91], [0.01, 6.66, 25.43], [1.74, 5.33, 26.22], [0.01, 1.83, 26.17], [0.01, 3.99, 26.97], [0.02, 1.42, 28.43], [1.76, 0.03, 28.87], [0.02, 3.55, 29.28], [0.02, 5.75, 29.56], [0.02, 3.7, 53.14], [1.76, 5.46, 53.11], [1.77, 5.46, 50.78], [0.02, 3.7, 50.8], [0.02, 3.7, 48.32], [1.76, 5.46, 48.32], [1.76, 5.46, 45.96], [0.02, 3.7, 45.96], [0.02, 3.7, 43.6], [1.76, 5.46, 43.6], [1.76, 5.46, 41.25], [0.02, 3.7, 41.25], [0.02, 3.7, 38.89], [1.76, 5.46, 38.89], [1.76, 5.46, 36.53], [0.02, 3.7, 36.53], [0.02, 3.67, 34.02], [1.76, 5.44, 34.05], [1.76, 5.5, 31.68], [0.02, 3.62, 31.62], [0.02, 0.18, 53.14], [1.76, 1.94, 53.11], [1.77, 1.94, 50.78], [0.02, 0.18, 50.8], [0.02, 0.18, 48.32], [1.76, 1.94, 48.32], [1.76, 1.94, 45.96], [0.02, 0.18, 45.96], [0.02, 0.18, 43.6], [1.76, 1.94, 43.6], [1.76, 1.94, 41.25], [0.02, 0.18, 41.25], [0.02, 0.18, 38.89], [1.76, 1.94, 38.89], [1.76, 1.94, 36.53], [0.02, 0.18, 36.53], [0.02, 0.2, 34.1], [1.76, 1.98, 34.1], [1.76, 1.88, 31.61], [0.02, 0.3, 31.91]], "relaxed_positions_A": [[3.48, 3.45, 7.34], [1.74, 2.14, 8.13], [0.0, 5.55, 8.14], [0.0, 0.76, 8.79], [0.0, 5.12, 10.35], [1.74, 3.78, 11.06], [0.0, 0.27, 11.07], [0.0, 2.45, 11.82], [0.0, 6.83, 13.33], [1.74, 5.5, 14.09], [0.0, 1.98, 14.09], [0.0, 4.16, 14.84], [0.0, 1.5, 16.35], [1.74, 0.17, 17.11], [0.0, 3.69, 17.11], [0.0, 5.88, 17.86], [0.0, 3.22, 19.38], [1.74, 1.89, 20.13], [0.0, 5.41, 20.13], [0.0, 0.56, 20.89], [0.0, 4.94, 22.4], [1.74, 3.61, 23.15], [0.0, 0.09, 23.15], [0.0, 2.28, 23.91], [0.0, 6.66, 25.43], [1.74, 5.32, 26.22], [0.01, 1.84, 26.19], [0.01, 3.98, 27.0], [0.01, 1.38, 28.43], [1.75, -0.04, 28.87], [0.01, 3.54, 29.33], [0.01, 5.72, 29.63], [0.02, 3.7, 52.97], [1.75, 5.46, 52.94], [1.76, 5.47, 50.6], [0.01, 3.7, 50.62], [0.02, 3.7, 48.15], [1.76, 5.46, 48.15], [1.76, 5.46, 45.79], [0.02, 3.7, 45.79], [0.02, 3.7, 43.43], [1.76, 5.46, 43.43], [1.76, 5.46, 41.07], [0.02, 3.7, 41.07], [0.02, 3.7, 38.71], [1.76, 5.46, 38.71], [1.76, 5.46, 36.35], [0.02, 3.7, 36.35], [0.02, 3.67, 33.97], [1.76, 5.44, 33.97], [1.75, 5.54, 31.7], [0.02, 3.6, 31.6], [0.02, 0.18, 52.97], [1.75, 1.94, 52.94], [1.76, 1.95, 50.6], [0.01, 0.18, 50.62], [0.02, 0.19, 48.15], [1.76, 1.94, 48.15], [1.76, 1.94, 45.79], [0.02, 0.19, 45.79], [0.02, 0.19, 43.43], [1.76, 1.94, 43.43], [1.76, 1.94, 41.07], [0.02, 0.19, 41.07], [0.02, 0.19, 38.71], [1.76, 1.94, 38.71], [1.76, 1.94, 36.35], [0.02, 0.19, 36.35], [0.02, 0.19, 34.03], [1.76, 1.99, 34.01], [1.76, 1.87, 31.66], [0.02, 0.32, 31.87]], "largest_force_eV_per_A": 0.072}, "notes_on_the_results": {"warnings": ["In the slab of TmN, the elements' potentials have shifted from the bulk's by amounts that differ by 0.38 eV, and their mean places its edges."]}, "run_times": ["structure search with the learned potential PET-MAD and D3 (72 atoms): 100 s on 16 vCPUs (AMD EPYC).", "r²SCAN+rVV10 potentials and edges of a bulk crystal in our DFT code, 2 runs (2 to 4 atoms): 4 to 8 s each on 16 vCPUs (AMD EPYC, Intel Xeon).", "HSE06 band edges of a bulk crystal in our DFT code (4 atoms): 8 s on 16 vCPUs (Intel Xeon).", "HSE06 band edges of a bulk crystal in our DFT code (2 atoms): 7 s on 16 vCPUs (AMD EPYC).", "r²SCAN+rVV10 relaxation of a slab in our DFT code, 3 runs (32 to 72 atoms): 39 to 379 s each on 16 vCPUs (AMD EPYC, Intel Xeon).", "r²SCAN+rVV10 single point of a slab in our DFT code, 3 runs (32 to 72 atoms): 18 to 203 s each on 16 vCPUs (AMD EPYC, Intel Xeon)."]}